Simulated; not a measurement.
{"title": "Diffusion of W through Mo₃Si, as an interstitial", "series": ["Guests in Mo₃Si, between the sites", "W in silicides, between the sites"], "method": "Plane-wave PAW DFT in our DFT code, in a neutral periodic cell of the ideal crystal, of fixed size, at 0 K, with no zero-point energy or spin–orbit coupling. The learned potential PET-MAD-S 1.6 proposed starting structures, and gives none of the values. r²SCAN relaxed them with quicker settings: a 2×2×2 k-mesh, a smearing of 0.2 eV, coarser grids, larger cores for a host's late metals, and plane waves that fade out around 390 eV. r²SCAN's energies are single points at those structures, on a 5×5×5 mesh (interpolated from a coarser one) with that cutoff at 450 eV and a search for lower electronic and magnetic states, and are extrapolated from a smearing of 0.1 eV to none. PBEsol, RPBE and optB86b-vdW gave single points on the coarse mesh, with spin only where r²SCAN has moments and with those structures stretched to each one's own lattice, and take r²SCAN's correction for the mesh.", "search": "The potential found 24 forms and tried 117 paths between them. r²SCAN then made 26 relaxations, screened the saddles that could matter by single points, and made 19 climbing-image elastic bands, from bent starts. No saddle's vibrations were calculated. The search lets the guest push out a host atom that stays near, but adds no other defect to the ideal crystal. This is diffusion through the perfect lattice, while in a real film grain boundaries are often much faster.", "definitions": "The migration barrier is the highest saddle of the lowest path found on which the guest can travel without end, over the defect's lowest form. The highest saddle over the guest's own element is the solution energy plus the barrier. The guest comes from body-centred cubic W. A relaxation volume is by how much the defect would swell a free crystal, and directions are on the conventional cell's three axes.", "known_errors": "Interstitials' barriers in compounds haven't been checked against measurements. In tests, a final mesh 1.6 times as dense moved 9 barriers by 0.01 eV on average (0.4% of their size, and 0.03 eV at most), and 21 vacancies' formation energies by 0.03 eV on average (1.4% of their size, and 0.13 eV at most). Cells of twice the size moved 14 barriers by 0.09 eV on average (3.0% of their size, and 0.39 eV at most), and 12 vacancies' formation energies by 0.07 eV on average (2.3% of their size, and 0.29 eV at most). VASP in our DFT code's place moved 7 barriers by 0.01 eV on average (0.3% of their size, and 0.02 eV at most), and 4 vacancies' formation energies by 0.01 eV on average (0.3% of their size, and 0.02 eV at most). The search can miss a lower path or form. Of 53 routes that a test searched again, twice as hard and with other potentials, 4 ended with a saddle or a resting form over 0.1 eV lower, and 2 with one that much higher, by up to 23% of the barrier. ", "host": {"name": "Mo₃Si", "structure": "Cr₃Si type (A15)", "space_group": "Pm-3n (223)", "r²SCAN lattice constants, Å": [4.884, 4.884, 4.884], "r²SCAN bulk modulus, GPa": 264, "supercell": "128 sites, at least 13.81 Å from their images", "formation energy, eV per atom": {"r²SCAN": -0.33, "PBEsol": -0.37, "RPBE": -0.31, "optB86b-vdW": -0.31}, "r²SCAN mean Bader charges, e": {"Mo": 0.21, "Si": -0.62}, "r²SCAN chemical potentials, in eV from the pure elements'": {"Mo-rich": {"Mo": 0.0, "Si": -1.32}, "Si-rich": {"Mo": -0.44, "Si": 0.0}}}, "values": {"migration barrier, eV": {"r²SCAN": 1.52, "PBEsol": 1.52, "RPBE": 1.55, "optB86b-vdW": 1.53}, "solution energy, eV": {"r²SCAN": 7.85, "PBEsol": 7.71, "RPBE": 7.13, "optB86b-vdW": 7.34}, "highest saddle over the guest's own element, eV": {"r²SCAN": 9.37, "PBEsol": 9.23, "RPBE": 8.68, "optB86b-vdW": 8.87}, "directions": "That barrier is for travel in all three dimensions.", "with the guest never resting on a host atom's site": {"lowest such form over the lowest of all, eV": {"r²SCAN": 0.81, "PBEsol": 0.81, "RPBE": 0.87, "optB86b-vdW": 0.81}, "migration barrier from that form, eV": {"r²SCAN": 1.07, "PBEsol": 1.08, "RPBE": 1.02, "optB86b-vdW": 1.05}}, "agreement": "r²SCAN, PBEsol, RPBE and optB86b-vdW put the migration barrier from 1.52 to 1.55 eV, a spread of 2% of r²SCAN's value."}, "rates": {"about": "Each is log₁₀ of a rate in s⁻¹, as ν exp(−E/kT) with that functional's energy. ν is 3.5 THz, the frequency in a sine-shaped well of the limiting hop's r²SCAN height, length and mass. That leaves out the entropy and the number of equivalent hops, which can add two or more decades, and an error of 0.1 eV is 0.75 decades at 400 °C.", "one interstitial's passages over the highest saddle": {"100 °C": {"r²SCAN": -8.0, "PBEsol": -8.0, "RPBE": -8.4, "optB86b-vdW": -8.1}, "400 °C": {"r²SCAN": 1.2, "PBEsol": 1.2, "RPBE": 0.9, "optB86b-vdW": 1.1}, "800 °C": {"r²SCAN": 5.4, "PBEsol": 5.4, "RPBE": 5.3, "optB86b-vdW": 5.4}}}, "the lowest form, in r²SCAN": {"form": "The guest is on a site of Si, 0.06 Å from its centre. Empty or shared site: Mo (2.8 Å from the guest). An atom of Si (2.5 Å from the guest) lies off the sites, 2.3 Å from an atom of Mo. An atom of Mo (3.8 Å from the guest) lies off the sites, 2.3 Å from an atom of Si.", "guest's nearest atoms' distances, Å": {"Si": [2.47], "Mo": [2.7, 2.74, 2.74, 2.74, 2.75, 2.76, 2.76, 2.8, 2.86, 2.87, 2.91]}, "guest's Bader charge, e": -0.14, "guest's Bader volume, Å³": 16.1, "guest's moment, μB": 0.0, "relaxation volume, Å³": 26.6, "atoms around the guest (x y z from it, Å)": "Si -1.98 -0.76 1.26; Mo 2.43 -0.01 -1.19; Mo -0.06 -1.25 -2.43; Mo -0.06 1.23 -2.45; Mo 2.43 -0.02 1.27; Mo 1.18 2.48 0.03; Mo -0.09 1.21 2.48; Mo -2.54 0.04 -1.10; Mo 1.21 -2.52 0.02; Mo 0.03 -1.31 2.54; Mo -1.26 2.58 -0.04; Mo -1.23 -2.63 -0.03"}, "the highest saddle, in r²SCAN": {"on a hop in which": "an atom of Mo moves 2.01 Å", "guest's nearest atoms' distances, Å": {"Mo": [2.45, 2.48, 2.81, 2.81, 2.93, 2.93, 2.96, 2.96, 3.08, 3.08], "Si": [2.65, 2.76, 2.76, 2.86]}, "guest's Bader charge, e": 0.09, "guest's Bader volume, Å³": 15.4, "guest's moment, μB": 0.0, "relaxation volume, Å³": 27.6, "atoms around the guest (x y z from it, Å)": "Mo 0.00 0.08 -2.44; Mo 0.00 0.10 2.48; Si 0.00 -2.36 -1.19; Si -2.46 0.03 1.25; Si 2.46 0.03 1.25; Mo -1.33 2.32 0.86; Mo 1.33 2.32 0.86; Si 0.00 2.52 -1.34; Mo -1.23 -2.35 1.25; Mo 1.23 -2.35 1.25; Mo 2.46 -1.13 -1.21; Mo -2.46 -1.13 -1.21; Mo -2.48 1.29 -1.29; Mo 2.48 1.29 -1.29"}, "path": {"about": "Energies here are r²SCAN's with the quicker settings, over form A, which is the lowest with the final ones. These hops can be repeated without end, and each round advances the guest by 2.44 Å along [0 1 0] on average.", "forms": {"A": {"energy, eV": 0.0, "form": "The guest is on a site of Si, 0.06 Å from its centre. Empty or shared site: Mo (2.8 Å from the guest). An atom of Si (2.5 Å from the guest) lies off the sites, 2.3 Å from an atom of Mo. An atom of Mo (3.8 Å from the guest) lies off the sites, 2.3 Å from an atom of Si."}, "B": {"energy, eV": 0.58, "form": "The guest is on a site of Mo, 0.55 Å from its centre. An atom of Mo (2.4 Å from the guest) lies off the sites, 2.27 Å from an atom of Si."}, "C": {"energy, eV": 0.81, "form": "The guest lies off the sites, 1.74 Å from the nearest."}, "D": {"energy, eV": 0.48, "form": "The guest is on a site of Mo, 0.1 Å from its centre. An atom of Mo (4.6 Å from the guest) lies off the sites, 2.28 Å from an atom of Si."}}, "hops": [{"from": "B", "to": "C", "in which": "an atom of Mo moves 1.3 Å and the guest moves 1.28 Å", "top, eV": 1.4}, {"from": "C", "to": "B", "in which": "an atom of Mo moves 1.3 Å and the guest moves 1.28 Å", "top, eV": 1.4}, {"from": "B", "to": "B", "in which": "an atom of Mo moves 0.74 Å", "top, eV": 0.71}, {"from": "B", "to": "D", "in which": "an atom of Mo moves 1.26 Å and an atom of Mo moves 1.25 Å", "top, eV": 1.11}, {"from": "D", "to": "D", "in which": "an atom of Mo moves 2.01 Å", "top, eV": 1.48}, {"from": "D", "to": "B", "in which": "an atom of Mo moves 1.26 Å and an atom of Mo moves 1.25 Å", "top, eV": 1.11}]}, "run_times": ["r²SCAN relaxation of the perfect supercell, in our DFT code (128 atoms): 153 s on 16 vCPUs (Intel Xeon).", "r²SCAN single points at the full cutoff, on the fine mesh with a search for lower electronic states, and on the coarse mesh, in our DFT code, 8 runs (128 to 129 atoms): 41 to 49 s each on one H100.", "single points in PBEsol, RPBE, optB86b-vdW, in our DFT code, 2 runs (128 to 129 atoms): 12 to 46 s each on one H100.", "relaxations of a reference crystal or molecule in each functional, in our DFT code, 8 runs (1 to 8 atoms): 5 to 21 s each on 8 vCPUs (AMD EPYC).", "a search for forms and paths with the learned potential PET-MAD-S 1.6, which only proposes structures, 2 runs (129 atoms): 1,961 to 3,590 s each on 8 vCPUs (Intel Xeon).", "a stretch of the search for the lowest path, which is many r²SCAN relaxations and elastic bands, in our DFT code (129 atoms): 826 s on one H100."]}